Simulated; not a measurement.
{"property": "energy of slip along a plane", "host": "W", "host_structure": "bcc", "slip": "slip by 1/2[1 -1 1] on (1 1 0)", "condition": "+3% of normal strain", "series": ["The slip by 1/2[1 -1 1] on (1 1 0) in bcc W, by normal strain"], "definition": "It's the generalised stacking-fault energy: the excess over the perfect crystal, for each unit of area, as the crystal above a plane slips on that below. Its highest value is the unstable fault energy, and isn't a dislocation's Peierls barrier. On the straight path the atoms and the cell relax only along the normal. Its second half mirrors its first. No atom relaxes along the vector, and the plane keeps its smallest cell, so a lower route may exist. The strain lies along the normal, with the plane's lattice held. Every functional's energy is at r²SCAN's constant normal stress, and counts the work done against that, which is most of the strain's effect, so their agreement on it says little.", "method": "r²SCAN, with plane waves and PAW, in a leaning periodic cell of 10 atoms with no vacuum, and one slip plane in its 23 Å. The learned potential PET-MAD mapped 121 shifts, up to 1.0 Å to either side of the straight path, in the unstrained neutral crystal. It found no route over 4% lower, and r²SCAN's top fell by under 2% when it was shaken and freed sideways. The plane waves faded out smoothly about a cutoff of 330 eV, with Gaussian smearing of 0.2 eV, and energies are taken to zero width. It was relaxed on 17×17×2 (generalised) k-points, and its energy is on 31×31×4 (generalised). The DFT code's search for lower electronic states ran on each final structure, and included magnetic ones. PBEsol, RPBE and LDA repeated the highest points as single points on r²SCAN's structures, at 330, 330 and 330 eV. The structures were scaled by 0.995 for PBEsol, 1.009 for RPBE and 0.989 for LDA, which brings the pure host to that functional's own volume. There is no spin–orbit coupling, and no vibration or temperature. Neighbours are listed out to 3.35 Å, or to 1.22 times the nearest one's distance if that is more.", "known_errors": "The energy of slip hasn't been checked against measurements. Cells half as long again moved six curves' tops by 0.3% on average. A search on a wider grid, with about four times the points, found no lower unbroken path for any of 20 curves drawn at random. The effect of strain or of carriers hasn't been checked against measurements.", "geometry_r2SCAN": {"vector_in_the_printed_cells_ang": [0.915, -2.587, 0.0], "its_length_ang": 2.744, "gap_between_the_atomic_planes_ang": 2.308}, "straight_path": {"highest_energy_mJ_per_m2": {"r2SCAN": 1658, "PBEsol": 1536, "RPBE": 1413, "LDA": 1535}, "agreement": "The methods agree on the sign. They span 245, or 16% of their mean size.", "its_share_of_the_vector": 0.5, "steepest_slope_r2SCAN_GPa": 19.38, "curve_r2SCAN": {"share_of_the_vector": [0.1, 0.2, 0.3, 0.4, 0.5], "energy_mJ_per_m2": [236, 740, 1218, 1543, 1658], "restoring_stress_GPa": [15.56, 19.05, 14.94, 8.22, 0.0], "expansion_along_the_normal_ang": [0.03, 0.1, 0.16, 0.2, 0.21], "shortest_distance_across_the_plane_ang": ["W–W 2.75", "W–W 2.76", "W–W 2.79", "W–W 2.82", "W–W 2.86"]}, "at_the_highest_point_r2SCAN": {"on_the_coarser_mesh_mJ_per_m2": 1649, "nearest_inequivalent_atoms": [{"element": "W", "height_ang": -3.57, "neighbours_ang": "4 W at 2.744, 2 W at 2.794, 2 W at 2.807, 2 W at 3.169, 2 W at 3.212, 2 W at 3.223", "bader_charge_e": 0.0}, {"element": "W", "height_ang": -1.26, "neighbours_ang": "4 W at 2.744, 2 W at 2.807, 2 W at 2.863, 2 W at 3.169, 2 W at 3.223", "bader_charge_e": 0.0}], "cell_ang": [[2.744, 0.0, 0.0], [-0.915, 2.587, 0.0], [0.457, -1.294, 23.286]], "atoms_ang": ["W 0.915 1.294 1.051", "W 0.000 0.000 3.361", "W 0.915 1.294 5.665", "W 0.000 0.000 7.966", "W 0.915 1.294 10.284", "W -0.457 1.294 12.796", "W 1.372 0.000 15.113", "W -0.457 1.294 17.415", "W 1.372 0.000 19.718", "W -0.457 1.294 22.029"]}}, "perfect_crystal_r2SCAN": {"space_group": "Im-3m (229)", "unstrained_cell_to_which_the_indices_refer": {"a_ang": 3.169, "b_ang": 3.169, "c_ang": 3.169, "alpha": 90.0, "beta": 90.0, "gamma": 90.0}, "bulk_modulus_at_fixed_shape_and_sites_GPa": 319, "stress_xx_yy_zz_GPa_tension_positive": [6.0, 5.6, 14.5], "atoms": [{"element": "W", "neighbours_ang": "4 W at 2.744, 4 W at 2.800, 2 W at 3.169, 4 W at 3.217", "bader_charge_e": 0.0}]}, "run_times": ["r²SCAN relaxation of the perfect crystal, in the DFT code (1 atoms): 11 s on 8 vCPUs (AMD EPYC).", "a search of paths of slip on the learned potential PET-MAD (6 atoms): 26 s on 16 vCPUs (AMD EPYC).", "r²SCAN single points of the perfect crystal, in the DFT code (10 atoms): 81 s on 8 vCPUs (AMD EPYC).", "r²SCAN relaxations and single points along a slip, in the DFT code, 2 runs (10 atoms): 167 to 614 s each on 16 vCPUs (AMD EPYC).", "PBEsol search for the perfect crystal's volume, in the DFT code (1 atoms): 5 s on 8 vCPUs (AMD EPYC).", "PBEsol single points on r²SCAN's structures, in the DFT code (10 atoms): 69 s on 16 vCPUs (AMD EPYC).", "RPBE search for the perfect crystal's volume, in the DFT code (1 atoms): 5 s on 8 vCPUs (AMD EPYC).", "RPBE single points on r²SCAN's structures, in the DFT code (10 atoms): 67 s on 16 vCPUs (AMD EPYC).", "LDA search for the perfect crystal's volume, in the DFT code (1 atoms): 5 s on 8 vCPUs (AMD EPYC).", "LDA single points on r²SCAN's structures, in the DFT code (10 atoms): 56 s on 16 vCPUs (AMD EPYC)."]}